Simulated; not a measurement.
{"property": "binding of a point defect to a dislocation", "host": "Cu", "host_structure": "fcc", "dislocation": "1/2⟨110⟩ 60° dislocation", "burgers_vector": "1/2⟨110⟩, 2.52 Å long", "line": "⟨110⟩", "glide_plane": "{111}", "defect": "Al in place of Cu", "series": ["Substitutes for Cu, and its vacancy, at the 1/2⟨110⟩ 60° dislocation in Cu, by defect", "Al in place of Cu at the dislocations of Cu, by dislocation", "Substitutional Al at the 1/2⟨110⟩ 60° dislocation in fcc elements, by host"], "definition": "The defect's energy in the perfect crystal less that at its best place found at the core, each over the same cell without it, so that a positive value means attraction. The defect is defined by the atoms added and removed, and may take any shape.", "cell": "A periodic cell of 630 atoms, 7.6 Å long along the line, has two straight dislocations of opposite sign. Each lies 22 Å from the nearest other, and the cell was strained to cancel its mean normal stresses across the line, which leaves shear stresses of up to 0.9 GPa. Like dislocations repeat every 38 Å on a glide plane, which makes a split or spread core narrower than a lone one. One dislocation takes the defect.", "method": "Plane-wave PAW DFT in our DFT code, at 0 K, with no vibrations or spin–orbit coupling. Every run has a cutoff of 330 eV (the middle of its fade, and below the program's default for many elements), with our DFT code's larger frozen core for Cu, and Gaussian smearing of 0.25 eV. PBEsol relaxed the structures, at its own lattice. The values in r²SCAN and RPBE are single points on those, scaled to each one's own volume. Each supercell's energy follows our DFT code's search for lower electronic states, magnetic ones included. The reference is a perfect supercell of 243 atoms with the same length along the line. Forces are under 0.02 eV/Å, with the atoms over 10 Å across the line from the defect held, on a 1×1×2 k-mesh that is shifted by a quarter step. Half-shifted meshes of 2×3×8 and 3×3×8 in the two cells, run from the same moments with no new search, change PBEsol's binding by -0.09 eV, which is added to each method's value. They also decide between places within 0.08 eV.", "search": "At the core the learned potential PET-MAD made 42 relaxations, from unlike sites and from random leaps. DFT relaxed 4 structures: the lowest of those and some sites picked for their strain or bonding. The perfect crystal was searched likewise, with 1 in DFT.", "known_errors": "This kind of calculation narrowly missed its check against measurements. r²SCAN gave 9 of 13 bindings within a factor of 1.5 (median error 18%), while H in Al, N in Fe, O in Ta and Ag in Al were 36 to 70% too weak. Differences between like cases had 13 of 16 signs right, but a median error of 53%, where 50% was allowed. That covers only the hosts Al, Fe, Ni, Cu, Ag, Ta and W. In a test with embedded-atom potentials, this cell bound a vacancy 15% more strongly in Al and 26% more strongly in Cu than a cell over twice as wide. In 5 DFT repeats, a line at least half as long again changed the binding by 0.015 eV (3%) on average. In 11 random cases, a search twice as wide and from another seed changed none by over 0.03 eV (3%). On nine bindings in Al, Cu, Mo and W, eight of them in smaller cells, r²SCAN in VASP differed by 0.012 eV (2%) on average, and by at most 0.035 eV (9%). On 27 in Al, Nb and Ta it differed by 0.029 eV (4%) on average, and most for Fe, whose moments differed too: by 0.12 eV (14%) in Ta, and by 0.23 eV in Nb, where our DFT code found no binding. In 58 tests of r²SCAN, PBEsol and RPBE on small cells, these settings gave forces within 0.5% of those at 600 eV with the default cores.", "binding_energy_eV": {"PBEsol": 0.12, "r²SCAN": 0.1, "RPBE": 0.04}, "agreement": "All find attraction. They span 0.08 eV, or 92% of their mean size.", "by_place": {"about": "PBEsol's binding at each unlike place that it relaxed, on the relaxations' mesh, plus the finer meshes' change of the best place's binding. So the other rows can be 0.1 eV off.", "columns": ["x from the core's middle (Å)", "y", "the clean site's volume (% over the crystal's)", "nearest atoms", "binding (eV)"], "rows": [[-3.2, 1.3, 5.9, "13 Cu at 2.46–2.99 Å", 0.12], [1.4, 1.3, 3.5, "12 Cu at 2.47–2.67 Å", 0.12], [15.7, -0.4, -0.2, "12 Cu at 2.52–2.55 Å", 0.01, "between the dislocations"], [-3.4, -0.8, -2.9, "11 Cu at 2.43–2.59 Å", -0.08]]}, "structures_in_PBEsol": {"about": "Of the main states. Atoms are given in Å from the guest, with z along the line, and at the core y normal to {111}. The crystal's nearest neighbours are 2.52 Å apart. A Löwdin charge depends on its basis, and suits only a comparison of the two places.", "clean_core": {"atoms_unlike_the_crystal's_by_common_neighbour_analysis_in_2.52_ang_of_line": {"hcp": 6, "other": 5}}, "at_the_core": {"ang_from_the_core's_middle": 3.5, "side": "away from the extra half-plane (stretched)", "clean_site's_Voronoi_volume_percent_over_the_crystal's": 5.9, "nearest_atoms": "13 Cu at 2.46–2.99 Å", "ang_off_its_site": 0.02, "host_atoms_that_moved_over_0.3_bonds": 0, "Lowdin_charge_e": -1.26, "moment_added_to_the_cell_muB": 0.0, "atoms": ["Al 0.00 0.00 0.00", "Cu -0.13 -2.14 1.22", "Cu -0.13 -2.13 -1.32", "Cu -0.81 2.06 -1.19", "Cu -0.01 0.00 2.53", "Cu 1.49 2.04 0.10", "Cu -0.02 0.00 -2.53", "Cu -0.81 2.06 1.34", "Cu 2.35 0.01 -1.26", "Cu 2.34 0.01 1.27", "Cu -2.37 0.07 -1.26", "Cu -2.37 0.07 1.27", "Cu 1.93 -2.09 -0.06", "Cu -2.18 -2.05 -0.04", "Cu 1.47 2.03 -2.42", "Cu 1.47 2.03 2.62", "Cu -3.09 2.13 0.07", "Cu 1.93 -2.10 2.46"]}, "in_the_perfect_crystal": {"nearest_atoms": "12 Cu at 2.53–2.54 Å", "ang_off_its_site": 0.0, "host_atoms_that_moved_over_0.3_bonds": 0, "Lowdin_charge_e": -1.29, "moment_added_to_the_cell_muB": 0.0, "atoms": ["Al 0.00 0.00 0.00", "Cu 0.00 0.00 2.53", "Cu 0.00 0.00 -2.53", "Cu -1.46 -2.07 0.00", "Cu 1.46 2.07 0.00", "Cu -0.73 2.07 1.27", "Cu 0.73 -2.07 -1.27", "Cu 2.20 0.00 -1.27", "Cu -2.20 0.00 1.27", "Cu 2.20 0.00 1.27", "Cu -2.20 0.00 -1.27", "Cu -0.73 2.07 -1.27", "Cu 0.73 -2.07 1.27", "Cu 1.46 2.06 2.52", "Cu -1.46 -2.06 -2.52", "Cu -1.46 -2.06 2.52", "Cu 1.46 2.06 -2.52", "Cu -2.92 2.06 0.00", "Cu 2.92 -2.06 0.00"]}}, "run_times": ["PBEsol relaxation of the host alone in the dipole's cell, with a search for lower electronic states, in our DFT code (630 atoms): 127 s on one H100.", "a search of a defect's sites and shapes, with the learned potential PET-MAD, 2 runs (243 to 630 atoms): 73 to 113 s each on 16 vCPUs (AMD EPYC, Intel Xeon).", "PBEsol relaxation of the defect in the dipole's cell, with a search for lower electronic states, in our DFT code, 4 runs (630 atoms): 113 to 117 s each on one H200.", "PBEsol single point of the host alone in the dipole's cell, on a finer mesh, in our DFT code (630 atoms): 132 s on one H100.", "PBEsol single point of the defect in the dipole's cell, on a finer mesh, in our DFT code (630 atoms): 94 s on one H200.", "PBEsol single point of the defect in the dipole's cell, on a finer mesh, in our DFT code (630 atoms): 132 s on one H100.", "r²SCAN single point of the defect in the dipole's cell, with a search for lower electronic states, in our DFT code (630 atoms): 178 s on one H200.", "r²SCAN single point of the host alone in the dipole's cell, with a search for lower electronic states, in our DFT code (630 atoms): 168 s on one H200.", "RPBE single point of the defect in the dipole's cell, with a search for lower electronic states, in our DFT code (630 atoms): 109 s on one H200.", "RPBE single point of the host alone in the dipole's cell, with a search for lower electronic states, in our DFT code (630 atoms): 108 s on one H200.", "PBEsol relaxation of the host alone in the perfect supercell, with a search for lower electronic states, in our DFT code (243 atoms): 452 s on 16 vCPUs (AMD EPYC).", "PBEsol relaxation of the defect in the perfect supercell, with a search for lower electronic states, in our DFT code (243 atoms): 466 s on 16 vCPUs (AMD EPYC).", "PBEsol single point of the host alone in the perfect supercell, on a finer mesh, in our DFT code (243 atoms): 25 s on one H100.", "PBEsol single point of the defect in the perfect supercell, on a finer mesh, in our DFT code (243 atoms): 23 s on one H100.", "r²SCAN single point of the defect in the perfect supercell, with a search for lower electronic states, in our DFT code (243 atoms): 736 s on 16 vCPUs (AMD EPYC).", "r²SCAN single point of the host alone in the perfect supercell, with a search for lower electronic states, in our DFT code (243 atoms): 711 s on 16 vCPUs (AMD EPYC).", "RPBE single point of the defect in the perfect supercell, with a search for lower electronic states, in our DFT code (243 atoms): 466 s on 16 vCPUs (AMD EPYC).", "RPBE single point of the host alone in the perfect supercell, with a search for lower electronic states, in our DFT code (243 atoms): 420 s on 16 vCPUs (AMD EPYC)."]}